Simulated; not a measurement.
{"formula": "CrPS3", "space_group": "Pnma", "property": "effective masses", "method": {"name": "r²SCAN+rVV10 without spin–orbit coupling or phonons, as the bare bands' conductivity masses, averaged over each edge's carriers at 300 K", "program": "The DFT code and BoltzTraP2 26.3.1", "known_error": "We have no test on magnets, whose masses depend strongly on the functional."}, "notes": ["A carrier's mass is the harmonic mean over directions.", "The distance to the next band is the least at one k-point, among the states within 0.1 eV of the edge.", "The moments are held in their order, which a real crystal may have lost at 300 K. Another order, even of nearly the same energy, can halve or double a heavy mass.", "Coordinates of k are in the reciprocal axes of the conventional cell.", "The remaining notes are on the crystal's structure and ground state.", "Without a U, the gap in r²SCAN+rVV10 of a compound with moments on an open d shell can be several times too narrow.", "r²SCAN+rVV10 can choose the wrong magnetic order, or give one to a crystal that really has none."], "caution": "Some of these results are doubtful; see the notes after them.", "values": {"electron_mass_mₑ": 0.47, "electron_masses_by_direction_mₑ": {"along b": 0.16, "along c": 6.8, "along a": 35}, "electron_density_of_states_mass_mₑ": 2.5, "effective_density_of_conduction_states_at_300_K_per_cm3": 1e+20, "conduction_bottom_at": "zone-boundary point k = (0.5, 0, 0)", "distance_to_the_next_conduction_band_of_its_spin_eV": 0.0, "hole_mass_mₑ": 1.7, "hole_masses_by_direction_mₑ": {"along b": 1.3, "along c": 1.8, "along a": 2.2}, "hole_density_of_states_mass_mₑ": 2.4, "effective_density_of_valence_states_at_300_K_per_cm3": 9.4e+19, "valence_top_at": "near k = (0, 0.08, 0)", "distance_to_the_next_valence_band_of_its_spin_eV": 0.06}, "structure": {"cell": {"a": 8.845, "b": 3.36, "c": 13.14}, "sites": [["Cr", "4c", 0.1365, 0.25, 0.0461], ["P", "4c", 0.0752, 0.25, 0.6438], ["S", "4c", 0.0183, 0.25, 0.8876], ["S", "4c", 0.1757, 0.25, 0.4965], ["S", "4c", 0.2831, 0.25, 0.2049]], "relaxed_in": "r²SCAN+rVV10", "starting_structure": "a guess, made by putting other elements into another crystal's structure, and relaxing or resizing it with learned potentials"}, "ground_state": {"method": "r²SCAN+rVV10", "program": "dft", "energy_above_hull_meV_per_atom": 95, "magnetic_order": "antiferromagnetic"}, "notes_on_the_results": {"notes": ["HSE06 puts the conduction bottom at Γ, so the electrons' masses may differ from these.", "HSE06 puts the valence top at Γ, so the holes' masses may differ from these.", "The gap of these bands, 0.64 eV, is well under HSE06's, 1.38, but HSE06 can overstate the gaps of such compounds, so either may be the nearer.", "The remaining notes are on the crystal's structure and ground state.", "Against the structure on which the magnetic orders were first compared, the lowest one's relaxation strains the crystal by up to 3.0% and shifts atoms by up to 0.09 Å."]}, "run_times": {"this_property": ["r²SCAN+rVV10 single point with band energies, 7 runs (20 atoms, 96 k-points, spin-polarised): from 16 s (bands at 1 k-point) to 92 s (bands at 320 k-points) on 16 vCPUs (AMD EPYC), summing to 6.2 min.", "BoltzTraP2, band interpolation and Boltzmann transport (20 atoms, 12 bands, 612 irreducible k-points): 18 s on 4 vCPUs (Intel Xeon).", "Together these used 1.7 vCPU-hours."]}}